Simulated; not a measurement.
{"formula": "Ca5Nb4O15", "space_group": "P-3m1", "property": "pair of antisites", "of": {"defect": "Ca and Nb on each other's sites", "charge": 0}, "method": {"name": "r²SCAN supercell, relaxed in a fixed cell", "program": "dft", "known_error": "It wasn't checked against measurement; in our tests larger cells changed it by up to 0.52 eV, and may change it by more where the two atoms aren't neighbours or leave their sites."}, "notes": ["Only the neutral defect was calculated, though in a crystal with a gap a charged one may cost less.", "An element's sites are numbered in the order in which the structure lists them.", "The remaining notes are on the crystal's structure and ground state.", "In a wide-gap oxide of Ti, V, Nb, Ta, Mo or W, the gap in r²SCAN is typically 0 to 15% below the measured edge of absorption, by our tests."], "values": {"energy_to_exchange_two_nearby_atoms_eV": null}, "structure": {"cell": {"a": 5.576, "c": 11.302}, "sites": [["Ca", "1a", 0, 0, 0], ["Ca", "2d", "1/3", "2/3", 0.2349], ["Ca", "2d", "1/3", "2/3", 0.549], ["Nb", "2c", 0, 0, 0.3218], ["Nb", "2d", "1/3", "2/3", 0.894], ["O", "3e", 0.5, 0, 0], ["O", "6i", 0.1629, 0.8371, 0.8048], ["O", "6i", 0.1727, 0.8273, 0.3948]], "relaxed_in": "r²SCAN", "starting_structure": "a guess, made by putting other elements into another crystal's structure, and relaxing or resizing it with learned potentials"}, "ground_state": {"method": "r²SCAN", "program": "dft", "energy_above_hull_meV_per_atom": 94, "magnetic_order": "none"}, "notes_on_the_results": {"notes": ["Its energy isn't settled. Of the 32 atoms over 5.1 Å away, it moves 5 by more than the 0.5 Å that is allowed. The largest such move is Ca's 0.72 Å, so the supercell may be too small for it, or the crystal unstable. The crystal itself has a lower form, into which the defect lets it relax. With both atoms back on their own sites, the supercell of 96 atoms relaxes to 51 meV per atom under the crystal, or 4.89 eV in all. There O has moved furthest, by 0.75 Å, and to within 0.1 Å the space group is Cm. In a supercell of 96 atoms that repeats every 11.2 Å, the calculation gave 3.01 eV for the exchange of Ca3–Nb1 (3.53 Å). The swap is set against the supercell relaxed without it, which lies 4.89 eV under the undistorted crystal. A lone swap's energy in this crystal may be very different, so nothing here counts as a value. A learned potential (PET-OMat) finds the crystal itself ready to distort, as DFT does, so DFT started from the undistorted crystal. Other minima weren't looked for, and one may be lower."]}, "run_times": {"this_property": ["The learned potential PET-OMat, relaxations of a supercell with an antisite pair (96 atoms, 7 defect positions): 1.8 min on 16 vCPUs (Intel Xeon).", "r²SCAN relaxation in a fixed cell, 8 runs (96 atoms, 9 k-points): from 49 s (8 steps) to 2.1 min (13 steps) on 16 vCPUs, summing to 11 min.", "r²SCAN single point, 17 runs (96 atoms): from 31 s (18 k-points) to 1.7 min (9 k-points, spin-polarised) on 16 vCPUs, summing to 15 min.", "r²SCAN single point, 2 runs (24 atoms): 11 s (36 k-points) and 17 s (72 k-points) on 4 vCPUs (Intel Xeon).", "Together these used 7.3 vCPU-hours.", "Its runs, timed or not, include those on the perfect crystal."]}}